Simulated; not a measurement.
{"subject": "Segregation of Ta to the Σ9 (114)[1-10] symmetric tilt boundary of Mo (bcc)", "series": ["Guests at the Σ9 (114)[1-10] symmetric tilt boundary of Mo (bcc), in which the guest changes", "Ta at the grain boundaries of Mo (bcc), in which the boundary changes", "Ta at the Σ9 (114)[1-10] symmetric tilt boundary of bcc metals, in which the host changes"], "method": "Plane-wave PAW r²SCAN, at a cutoff of 450 eV, with no spin–orbit coupling, zero-point energy or entropy. The periodic cell has 144 sites and one guest for every 0.84 nm² of the boundary, 8.9 Å from its images. Its size is fixed, and its second boundary, whose atoms are held, is 13.6 Å away. The learned potential PET-MAD proposed forms at the boundary from 25 starts. r²SCAN relaxed 7 of those forms, mostly the likeliest to be lowest. The perfect crystal, in a cell of 128 sites, was searched likewise. The starts had the guest both on sites and in holes, and an atom that it replaces goes to the perfect crystal. A guest beside a vacancy wasn't tried, and a large one may lie lower there. Relaxations ran to 0.015 eV/Å, looser than the program's default, on 5 k-points with a Gaussian smearing of 0.25 eV. Each energy is a single point on 24 k-points, at a smearing of 0.15 eV, with a search for lower electronic states, extrapolated to no smearing. In those the program solves a few k-points and interpolates to the rest, which isn't its default, and the search's trials take a coarser mesh. The other cells' meshes are about as dense. The other methods are such single points on r²SCAN's lowest structures, scaled to their own volume of Mo: PBEsol (300 eV, lengths × 0.9932) and RPBE (300 eV, lengths × 1.008). Neighbours are an element's atoms up to 1.25 times as far as its nearest. A segregation energy is a form's energy less that of the guest's lowest form in the perfect crystal, so a negative one means that the boundary binds it. Whether the guest would dissolve or precipitate isn't tested.", "known_errors": "In our tests on 14 cases in metals, twice the area moved the lowest segregation energy by 0.04 eV on average (6% of the mean size, and at most 0.20 eV), and the change in the work of separation by 0.05 eV on average (5% of the mean size, and at most 0.39 eV). Harder searches on other potentials found a form over 0.05 eV lower, in the bulk or at the boundary, in none of 40 random cases, and on the faces in 1 of 40.", "lab_check": "This sort missed its lab check, of segregation energies in metals. Differences between guests' enthalpies in one metal were off by 0.43 eV, or 139% of their measured size. The median of three of our higher-energy boundaries stood for a polycrystal. Ours is the lowest site's energy at 0 K, while a measurement is made hot, and averages over many sites.", "clean_boundary": {"method": "r²SCAN", "crystal": "bcc", "sigma": 9, "disorientation_deg": 38.94, "energy_J_m2": 2.092, "excess_volume_A": 0.28, "work_of_separation_J_m2": 4.62, "roomiest_hole_radius_A": 2.16, "roomiest_hole_radius_in_the_bulk_A": 1.76, "repeat_in_coincidence_cells": 1, "found_by": "A search of 4,079 trials on interatomic potentials, ranked by the learned PET-MAD, varied the grains' slide, the boundary's number of atoms and its repeat, at the crystal's composition. r²SCAN relaxed the lowest candidates, and this is the lowest of those that ended soundly, or the simplest that ties with it."}, "in_the_perfect_crystal": [{"form": "in place of Mo", "r²SCAN": {"site_without_the_guest": {"neighbours": "14 Mo at a mean 2.91 Å", "Voronoi_volume_A3": 15.6}, "guest_to_neighbours_A": {"Mo": [2.75, 2.75, 2.75, 2.75, 2.75, 2.75, 2.75, 2.75, 3.15, 3.15, 3.15, 3.15, 3.15, 3.15]}, "guest_Voronoi_volume_A3": 15.9, "largest_move_of_the_host_A": 0.02, "guest_Bader_charge_e": 0.61}}], "at_the_boundary": [{"form": "in place of Mo, 0.3 Å from the plane (the roomiest site)", "such_places_per_nm2": 4.75, "r²SCAN": {"site_without_the_guest": {"neighbours": "12 Mo at a mean 3.05 Å", "Voronoi_volume_A3": 19.3}, "guest_to_neighbours_A": {"Mo": [2.72, 2.95, 3.01, 3.02, 3.06, 3.07, 3.08, 3.08, 3.09, 3.15, 3.16, 3.32, 3.32, 3.33, 3.33]}, "guest_Voronoi_volume_A3": 19.7, "largest_move_of_the_host_A": 0.1, "guest_Bader_charge_e": 0.84, "segregation_energy_eV": -0.4}}, {"form": "in place of Mo, 2.6 Å from the plane", "such_places_per_nm2": 4.75, "r²SCAN": {"site_without_the_guest": {"neighbours": "14 Mo at a mean 2.93 Å", "Voronoi_volume_A3": 16.1}, "guest_to_neighbours_A": {"Mo": [2.7, 2.7, 2.74, 2.77, 2.78, 2.79, 2.8, 2.94, 3.08, 3.08, 3.18, 3.18, 3.18, 3.26]}, "guest_Voronoi_volume_A3": 16.5, "largest_move_of_the_host_A": 0.05, "guest_Bader_charge_e": 0.67, "segregation_energy_eV": 0.04}}, {"form": "in place of Mo, 2.9 Å from the plane", "such_places_per_nm2": 4.75, "r²SCAN": {"site_without_the_guest": {"neighbours": "14 Mo at a mean 2.91 Å", "Voronoi_volume_A3": 15.7}, "guest_to_neighbours_A": {"Mo": [2.71, 2.71, 2.73, 2.76, 2.76, 2.76, 2.8, 2.96, 3.01, 3.11, 3.11, 3.15, 3.17, 3.17]}, "guest_Voronoi_volume_A3": 16.1, "largest_move_of_the_host_A": 0.06, "guest_Bader_charge_e": 0.66, "segregation_energy_eV": 0.05}}, {"form": "in place of Mo, 3.6 Å from the plane", "such_places_per_nm2": 4.75, "r²SCAN": {"site_without_the_guest": {"neighbours": "13 Mo at a mean 2.89 Å", "Voronoi_volume_A3": 15.7}, "guest_to_neighbours_A": {"Mo": [2.68, 2.73, 2.75, 2.75, 2.75, 2.76, 2.76, 2.79, 3.15, 3.15, 3.16, 3.16, 3.16]}, "guest_Voronoi_volume_A3": 16.0, "largest_move_of_the_host_A": 0.04, "guest_Bader_charge_e": 0.59, "segregation_energy_eV": 0.11}}, {"form": "in place of Mo, 2.1 Å from the plane", "such_places_per_nm2": 4.75, "r²SCAN": {"site_without_the_guest": {"neighbours": "13 Mo at a mean 2.90 Å", "Voronoi_volume_A3": 16.2}, "guest_to_neighbours_A": {"Mo": [2.64, 2.67, 2.76, 2.77, 2.77, 2.82, 2.9, 2.91, 3.13, 3.13, 3.17, 3.17, 3.21]}, "guest_Voronoi_volume_A3": 16.7, "largest_move_of_the_host_A": 0.07, "guest_Bader_charge_e": 0.58, "segregation_energy_eV": 0.12}}, {"form": "in place of Mo, 3.4 Å from the plane", "such_places_per_nm2": 4.75, "r²SCAN": {"site_without_the_guest": {"neighbours": "13 Mo at a mean 2.88 Å", "Voronoi_volume_A3": 15.8}, "guest_to_neighbours_A": {"Mo": [2.67, 2.73, 2.75, 2.75, 2.75, 2.75, 2.76, 2.79, 3.14, 3.14, 3.16, 3.16, 3.16]}, "guest_Voronoi_volume_A3": 16.0, "largest_move_of_the_host_A": 0.45, "guest_Bader_charge_e": 0.59, "segregation_energy_eV": 0.14}}, {"form": "in place of Mo, on the plane (the tightest site)", "such_places_per_nm2": 4.75, "r²SCAN": {"site_without_the_guest": {"neighbours": "11 Mo at a mean 2.78 Å", "Voronoi_volume_A3": 15.1}, "guest_to_neighbours_A": {"Mo": [2.59, 2.63, 2.7, 2.71, 2.71, 2.71, 2.73, 2.98, 2.99, 3.04, 3.05]}, "guest_Voronoi_volume_A3": 15.7, "largest_move_of_the_host_A": 0.08, "guest_Bader_charge_e": 0.3, "segregation_energy_eV": 0.55}}], "lowest_form": {"segregation_energy_eV": {"r²SCAN": -0.4, "PBEsol": -0.41, "RPBE": -0.39}, "agreement": "The methods agree on the sign. In r²SCAN, PBEsol and RPBE the boundary binds the guest. They span 0.02 eV, or 5% of the largest."}, "cohesion": {"method": "The cell is parted at the weakest cut that was found for the clean boundary (others may be as weak) by 13 Å of vacuum, with a dipole correction, and relaxed. The change in the work of separation is the guest's energy on the faces less that in its lowest form at the boundary (Rice and Wang's measure), so a positive one strengthens it and a negative one embrittles it. This is ideal brittle parting, with no plasticity, and it matters only as far as the guest gathers there. r²SCAN relaxed 4 of the potential's forms on the faces.", "lab_check": "This sort passed its lab check, of the sign of a guest's effect on cohesion in metals. Most of those measurements are loose, and the size of the change is unchecked.", "with_the_guest_in_its_lowest_form_on_or_just_under_either_face": {"form": "in place of Mo, 2.8 Å beneath the outermost plane of a face", "r²SCAN": {"site_without_the_guest": {"neighbours": "14 Mo at a mean 2.89 Å", "Voronoi_volume_A3": 15.4}, "guest_to_neighbours_A": {"Mo": [2.64, 2.73, 2.74, 2.74, 2.74, 2.78, 2.78, 2.81, 2.98, 3.15, 3.15, 3.15, 3.16, 3.16]}, "guest_Voronoi_volume_A3": 15.7, "largest_move_of_the_host_A": 0.06, "guest_Bader_charge_e": 0.7, "change_in_work_function_eV": 0.0, "segregation_energy_eV": 0.05}, "change_in_work_of_separation_eV_per_guest": {"r²SCAN": 0.45, "PBEsol": 0.45, "RPBE": 0.44}, "at_this_coverage": {"r²SCAN": {"J_m2": 0.09, "percent_of_the_clean_work": 1.9}}, "agreement": "The methods agree on the sign. In r²SCAN, PBEsol and RPBE it raises the work of separation of the boundary. They span 0.01 eV, or 2% of the largest."}, "with_the_guest_left_where_that_cut_finds_it": {"form": "in place of Mo, 0.5 Å beneath the outermost plane of a face, though open to the vacuum", "r²SCAN": {"site_without_the_guest": {"neighbours": "8 Mo at a mean 2.81 Å"}, "guest_to_neighbours_A": {"Mo": [2.68, 2.7, 2.73, 2.73, 2.77, 3.1, 3.1, 3.16, 3.21, 3.21]}, "largest_move_of_the_host_A": 0.12, "guest_Bader_charge_e": 0.5, "change_in_work_function_eV": 0.02, "segregation_energy_eV": 0.12}, "change_in_work_of_separation_eV_per_guest": {"r²SCAN": 0.53, "PBEsol": 0.48, "RPBE": 0.5}, "at_this_coverage": {"r²SCAN": {"J_m2": 0.1, "percent_of_the_clean_work": 2.2}}, "agreement": "The methods agree on the sign. In r²SCAN, PBEsol and RPBE it raises the work of this parting, which isn't the easiest. They span 0.05 eV, or 9% of the largest."}}, "structure": {"about": "The lowest form at the boundary, relaxed in r²SCAN, in Å, from the guest outwards. The boundary is normal to z.", "cell": [[8.912, 0.0, 0.0], [0.0, 9.452, 0.0], [0.0, 0.0, 27.294]], "atoms": "Ta 0.00 0.00 0.00; Mo 0.00 -2.72 -0.06; Mo 0.00 2.63 1.34; Mo -2.24 0.46 1.96; Mo 2.24 0.46 1.96; Mo 0.00 2.72 -1.39; Mo -2.23 2.11 -0.04; Mo 2.24 2.11 -0.04; Mo -2.24 0.54 -2.06; Mo 2.24 0.54 -2.06; Mo 0.00 -1.58 2.72; Mo 0.00 -1.50 -2.78; Mo -2.22 -2.03 -1.40; Mo 2.22 -2.03 -1.40; Mo -2.21 -2.11 1.33; Mo 2.22 -2.11 1.33; Mo 0.00 1.01 3.42; Mo 0.00 1.11 -3.48; Mo 4.45 0.00 0.11; Mo 0.00 -4.20 -2.10; Mo -2.23 3.14 2.74; Mo 2.23 3.14 2.74; Mo 0.00 -4.29 1.99; Mo -2.23 3.23 -2.78; Mo 2.23 3.23 -2.78; Mo -2.23 -1.06 4.22; Mo 2.23 -1.06 4.22; Mo -2.23 -0.96 -4.28; Mo 2.23 -0.96 -4.28; Mo -4.45 -2.63 -0.06; Mo 2.26 -4.73 0.18; Mo -2.26 -4.73 0.18; Mo -4.46 2.62 1.34; Mo -4.45 2.72 -1.40; Mo -4.46 -1.59 2.72; Mo -4.45 -1.49 -2.79; Mo -2.23 -3.62 -3.50; Mo 2.23 -3.62 -3.50; Mo -2.23 -3.71 3.43; Mo 2.23 -3.71 3.43; Mo 0.00 3.67 4.23; Mo -2.22 1.55 4.93; Mo 2.23 1.55 4.93; Mo 0.00 3.77 -4.29; Mo -4.45 1.01 3.42; Mo 0.00 -0.55 5.68; Mo -2.23 1.65 -4.99; Mo 2.23 1.65 -4.99; Mo -4.45 1.11 -3.49; Mo 0.00 -0.45 -5.75; Mo 0.00 -3.17 4.92; Mo 0.00 -3.07 -5.00; Mo -4.45 -4.19 -2.08; Mo -4.46 -4.27 1.96; Mo 0.00 2.06 6.40; Mo 0.00 2.16 -6.46; Mo -4.45 3.67 4.22; Mo -4.45 3.77 -4.29; Mo -4.45 -0.55 5.68; Mo -2.22 -2.66 6.40; Mo 2.23 -2.66 6.40; Mo -4.45 -0.45 -5.75; Mo -2.22 -2.56 -6.46; Mo 2.23 -2.56 -6.46; Mo -4.45 -3.18 4.92; Mo -4.45 -3.08 -5.00; Mo -2.22 4.17 5.69; Mo 2.23 4.17 5.69; Mo -2.23 4.28 -5.75; Mo 2.23 4.28 -5.75; Mo -2.22 -0.02 7.19; Mo 2.23 -0.02 7.19; Mo -2.22 0.08 -7.25; Mo 2.23 0.08 -7.25; Mo -4.45 2.06 6.40; Mo -4.45 2.16 -6.46; Mo 0.00 -2.14 7.90; Mo 0.00 -2.03 -7.97; Mo 0.00 4.71 7.19; Mo -2.22 2.59 7.90; Mo 2.23 2.59 7.90; Mo 0.00 -4.65 -7.26; Mo 0.01 0.49 8.65; Mo -2.22 2.70 -7.97; Mo 2.23 2.70 -7.97; Mo 0.01 0.60 -8.73; Mo -4.45 -2.14 7.90; Mo -4.45 -2.03 -7.97; Mo -4.45 4.71 7.19; Mo -4.45 -4.65 -7.25; Mo -4.45 0.49 8.65; Mo -2.22 -1.63 9.37; Mo 2.23 -1.63 9.37; Mo -2.22 -1.52 -9.43; Mo 2.23 -1.52 -9.43; Mo -4.45 0.60 -8.73; Mo 0.01 3.09 9.37; Mo -2.22 -4.24 8.65; Mo 2.23 -4.24 8.65; Mo -2.22 -4.13 -8.73; Mo 2.23 -4.13 -8.73; Mo 0.01 3.20 -9.43; Mo -2.22 1.03 10.16; Mo 2.24 1.03 10.16; Mo -2.22 1.13 -10.22; Mo 2.23 1.13 -10.22; Mo 0.01 -3.70 10.16; Mo -4.45 3.09 9.37; Mo 0.01 -3.59 -10.22; Mo -4.45 3.20 -9.43; Mo 0.01 -1.10 10.87; Mo 0.01 -0.99 -10.92; Mo -2.22 3.63 10.87; Mo 2.24 3.63 10.87; Mo 0.01 1.60 11.57; Mo -4.45 -3.70 10.16; Mo -4.45 -3.59 -10.22; Mo -2.22 3.73 -10.92; Mo 2.24 3.73 -10.92; Mo -4.45 -1.10 10.87; Mo 0.01 1.70 -11.69; Mo -4.45 -0.99 -10.92; Mo -2.22 -3.13 11.57; Mo 2.24 -3.13 11.57; Mo -2.22 -3.03 -11.69; Mo 2.24 -3.03 -11.69; Mo -2.22 -0.58 12.25; Mo 2.24 -0.58 12.25; Mo -4.45 1.60 11.57; Mo -2.22 -0.46 -12.32; Mo 2.24 -0.46 -12.32; Mo -4.45 1.70 -11.69; Mo 0.01 4.15 12.25; Mo 0.01 4.26 -12.32; Mo 0.01 0.04 13.59; Mo -4.45 4.15 12.25; Mo 0.01 -2.58 -13.48; Mo -4.45 4.26 -12.32; Mo -2.22 2.14 -13.48; Mo 2.24 2.14 -13.48; Mo -4.45 0.04 13.59; Mo -4.45 -2.58 -13.48; Mo -2.22 -4.68 13.59; Mo 2.24 -4.68 13.59"}, "run_times": ["relaxations with the learned potential PET-MAD, which propose the guest's sites, 3 runs (128 to 144 atoms): 86 to 264 s each on 16 vCPUs (AMD EPYC, Intel Xeon).", "r²SCAN relaxation, 13 runs (128 to 144 atoms): 153 to 1,022 s each on 8 vCPUs (AMD EPYC).", "r²SCAN single point, with a search for lower electronic states, in the DFT code, 5 runs (128 to 144 atoms): 340 to 1,462 s each on 16 vCPUs (AMD EPYC).", "r²SCAN single point, with a search for lower electronic states, in the DFT code, 8 runs (128 to 144 atoms): 33 to 101 s each on one H200.", "PBEsol stresses of the perfect crystal, for its lattice, in the DFT code (1 atoms): 5 s on 16 vCPUs (AMD EPYC).", "PBEsol single point, with a search for lower electronic states, in the DFT code, 4 runs (128 to 144 atoms): 24 to 47 s each on one H200.", "PBEsol single point, with a search for lower electronic states, in the DFT code, 2 runs (128 to 144 atoms): 144 to 545 s each on 16 vCPUs (AMD EPYC).", "RPBE stresses of the perfect crystal, for its lattice, in the DFT code (1 atoms): 4 s on 16 vCPUs (AMD EPYC).", "RPBE single point, with a search for lower electronic states, in the DFT code, 4 runs (128 to 144 atoms): 18 to 37 s each on one H200.", "RPBE single point, with a search for lower electronic states, in the DFT code, 2 runs (128 to 144 atoms): 100 to 686 s each on 16 vCPUs (AMD EPYC).", "PBEsol single point, with a search for lower electronic states, in the DFT code (144 atoms): 27 s on one H100.", "r²SCAN relaxation, 4 runs (144 atoms): 17 to 19 s each on one H200.", "r²SCAN relaxation, 2 runs (144 atoms): 20 to 30 s each on one H100.", "r²SCAN single point, with a search for lower electronic states, in the DFT code (144 atoms): 96 s on one H100.", "RPBE single point, with a search for lower electronic states, in the DFT code (144 atoms): 41 s on one H100."]}